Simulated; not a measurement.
{"material": "P4₂/mnm RuO₂(101) on Pca2₁ Bi₂MoO₆(110)", "family": "metals on semiconductors and insulators", "design": {"substrate": "Bi2MoO6", "film": "RuO2", "fit": 1}, "method": "One abrupt interface between two stoichiometric slabs in vacuum, at 0 K, with the film strained to the substrate. Indices are on the axes of each space group's standard setting. Each crystal was relaxed beforehand in r²SCAN+rVV10 in VASP. The learned potential PET-MAD ranked its faces and endings, and with D3 chose the arrangement, and but for magnetic metals and some other magnets set the film's thinning and inner displacements and each slab's far face, which DFT holds as they are. r²SCAN+rVV10 in our DFT code (PAW, 480 eV, dipole correction) relaxed up to 6 Å on each side of the interface, and the same atoms of each slab alone, for up to three pairs of endings. The values are those of the pair with the highest work of separation less the cost of its two cuts, which is the potential's less what the bare slabs gain in DFT. Band edges are those of the unstrained bulk crystals in HSE06, plus any spin–orbit shift from r²SCAN in VASP, lined up by the atoms' potentials in each slab's middle, and followed to the interface along any field there.", "check_against_measurements": {"summary": "The barriers were compared with published measurements on 249 pairs, whatever face was measured and with a pair's two barriers related by its measured gap, and were 0.45 eV off for electrons and 0.53 for holes (root mean square), with the largest misses on wide gaps. Their differences between two substrates under one metal beat predicting none, though for electrons only narrowly without the gaps of over 5 eV, but those between two metals on one substrate didn't: they were 0.44 eV off against 0.38, though 70% of those measured at 0.2 eV or more had the right sign. The works were compared with those of 62 pairs, mostly from liquid drops on ceramics or glass and then raised by 28% (the median by which the solid metals' calculated surface energies exceed their liquids' measured surface tensions), and were 0.76 J/m² too high on average, most of all on nitrides, SiC and diamond, and their differences were worse than predicting none (1.04 against 0.54 J/m²). The dipole is unchecked. Where two metals' barriers were calculated to differ by 0.65 eV or more, the measured difference was typically a third of that, so a ranking of metals is the calculation's, and may not hold in real contacts. The 25 electron barriers that were calculated at 0.6 eV or less, with 1.5 eV or more for holes, were 0.5 eV too low on average. About a fifth of the library was added after this comparison: most of its magnets, ordered alloys and semimetals, every crystal of over 24 atoms, and those with Pr, Nd or a noble gas. Eleven electron barriers with those metals, seven of them Cr's, were then 0.77 eV off, or 0.43 without Cr on BN, which was 2.2 eV too low. Three more were stopped unfinished.", "properties": {"electron barrier": {"bar": "missed, with an error in a change of substrate of 0.63 eV, against a bar of 0.40 and 1.31 for predicting no change", "least_change_taken_as_resolved": "0.65 eV"}, "hole barrier": {"bar": "missed, with an error in a change of substrate of 0.80 eV, against a bar of 0.40 and 1.71 for predicting no change", "least_change_taken_as_resolved": "0.8 eV"}}, "failed": {"a barrier's change between two metals on one substrate": "an error of 0.44 eV, against a bar of 0.40 and 0.38 for predicting no change", "work of separation": "an error in a change of 1.04 J/m², against a bar of 0.45 and 0.54 for predicting no change"}}, "known_limit": "Against measurements of liquid metals on crystals with a gap, this method's works of separation did worse than predicting no change. They are those of ideal, clean faces, and can be many times the measured ones, above all on diamond, SiC and nitrides.", "warnings": ["Only those faces of Bi₂MoO₆ that have small cells were tried, so it may have one of lower energy.", "Nothing tests how far the two crystals would react in time, or whether this interface could be grown. Other faces, endings or oxygen contents can give very different values."], "caution": "Some of these results are doubtful; see the notes after them.", "substrate": {"formula": "Bi2MoO6", "space_group": "Pca2_1", "lattice_lengths_A": [5.474, 16.184, 5.473], "face": "(110)", "cells_in_the_ending": 1, "outer_planes_before_relaxing": "Bi₂O₃, O₃ at 0.9 Å, Mo₂O₃ at 1.1 Å, Bi₂O₂ at 2.0 Å", "on_the_relaxed_bare_face": "each element's outermost atom lies at a depth of 0.0 Å for O, 0.8 Å for Bi and 1.3 Å for Mo", "hse06_gap_eV": 3.05, "r2scan_rvv10_gap_without_spin_orbit_coupling_eV": 2.25, "spin_orbit_coupling_included": true, "bare_ionisation_energy_eV": 7.1, "bare_electron_affinity_eV": 4.06}, "film": {"formula": "RuO2", "space_group": "P4_2/mnm", "lattice_lengths_A": [4.469, 4.469, 3.11], "face": "(101)", "cells_in_the_ending": 1, "outer_planes_before_relaxing": "O₂, Ru₂ at 0.8 Å, O₂ at 1.6 Å, O₂ at 2.6 Å", "on_the_relaxed_bare_face": "each element's outermost atom lies at a depth of 0.0 Å for O and 0.8 Å for Ru", "note": "The lattice lengths are the unstrained crystal's, and the bare levels the strained film's.", "bare_work_function_eV": 5.45}, "fit": "4 cells of RuO₂(101) on 1 of Bi₂MoO₆(110), with [10-1] along [001], in 93.5 Å² and 264 atoms; the film is strained by +0.5% and −4.4% in the plane and +1.9% along its normal", "values": {"electron_barrier_eV": 0.8, "hole_barrier_eV": 2.25, "work_of_separation_J_per_m2": 0.96, "shortest_distance_across_A": 2.04, "interface_dipole_eV": 0.59}, "standard_errors": {}, "definitions": {"electron_barrier_eV": "The substrate's conduction edge less the Fermi level.", "hole_barrier_eV": "The Fermi level less the substrate's valence edge.", "work_of_separation_J_per_m2": "The energy to part the interface into two relaxed slabs, with the film still strained.", "shortest_distance_across_A": "The shortest distance between an atom of the substrate and one of the film.", "interface_dipole_eV": "How far joining raises the film's levels against the substrate's, from where a common vacuum level puts them."}, "search": ["the learned potential PET-MAD, with D3's dispersion, relaxed 32 placings of 2 pairs of endings, and has a work of separation of 1.00 J/m² for this one", "Bi₂MoO₆ ends, before relaxing and in one cell of its face, in Bi₂O₃, O₃ at 0.9 Å, Mo₂O₃ at 1.1 Å, Bi₂O₂ at 2.0 Å", "RuO₂ ends, before relaxing and in one cell of its face, in O₂, Ru₂ at 0.8 Å, O₂ at 1.6 Å, O₂ at 2.6 Å"], "other_endings": ["in the same DFT with Bi₂MoO₆ ending in O₂, Bi₂O at 0.7 Å, Mo₂O₅ at 1.6 Å, O at 1.9 Å (the cut goes through a plane of Bi₂O₃, and leaves it partly filled, with O₂), which ranks 0.04 J/m² behind: electron barrier 0.80 eV, hole barrier 2.25 eV, dipole +0.53 eV and work of separation 0.93 J/m², with a bare ionisation energy of 7.16 eV for Bi₂MoO₆ and Ru–O nearest across (its joined cell's furthest atom, of O, moved 1.76 Å; less sure, for a rearranged joined cell)"], "bonding": "shortest distance across 2.04 Å (Ru–O, the film's atom first); contacts within 1.17 times their covalent radii and 0.7 Å of both atoms' shortest: Ru–O 4.3 per nm² at 2.04–2.09 Å, O–Bi 2.1 per nm² at 2.18–2.20 Å", "structure": {"cell_A": [[5.473, 0.0, 0.0], [0.0, 17.085, 0.0], [0.0, 0.0, 48.0]], "symbols": "O Bi O O Bi O O O O Mo Mo O O Bi O Bi O O O O Bi O Bi O O Mo Mo O O O O Bi O O Bi O O Bi O O Bi O O O O Mo Mo O O Bi O Bi O O O O Bi O Bi O O Mo Mo O O O O Bi O O Bi O O Bi O O Bi O O O O Mo Mo O O Bi O Bi O O O O Bi O Bi O O Mo Mo O O O O Bi O O Bi O O Bi O O Bi O O O O Mo Mo O O Bi O Bi O O O O Bi O Bi O O Mo Mo O O O O Bi O O Bi O O O Ru Ru O O O O Ru Ru O O O O Ru Ru O O O O Ru Ru O O O O Ru Ru O O O O Ru Ru O O O O Ru Ru O O O O Ru Ru O O O O Ru Ru O O O O Ru Ru O O O O Ru Ru O O O O Ru Ru O O O O Ru Ru O O O O Ru Ru O O O O Ru Ru O O O O Ru Ru O O O O Ru Ru O O O O Ru Ru O O O O Ru Ru O O O O Ru Ru O O", "substrate_atoms": 144, "positions_from_the_learned_potential_A": [[3.95, 1.25, 7.44], [2.6, 7.65, 7.69], [0.7, 9.06, 7.09], [3.9, 10.59, 7.6], [2.86, 15.9, 7.75], [0.78, 16.94, 8.14], [4.26, 14.31, 8.39], [1.36, 6.09, 8.33], [1.61, 14.32, 8.48], [5.38, 1.45, 8.4], [5.33, 9.98, 8.36], [3.96, 6.14, 8.55], [0.59, 2.97, 7.9], [2.7, 4.42, 9.07], [0.62, 11.4, 9.15], [2.9, 12.71, 9.26], [1.98, 8.91, 9.35], [1.85, 1.68, 9.82], [4.66, 8.85, 9.6], [4.66, 1.55, 10.07], [0.11, 15.01, 9.93], [3.3, 16.39, 9.8], [5.4, 6.49, 10.15], [3.24, 7.25, 10.99], [1.55, 4.79, 10.85], [2.8, 0.76, 10.94], [2.84, 9.03, 10.97], [4.36, 13.39, 10.93], [4.23, 4.69, 10.88], [1.62, 13.36, 11.02], [3.43, 10.75, 11.04], [0.11, 11.79, 11.78], [1.58, 17.01, 11.9], [3.25, 2.13, 12.06], [5.46, 3.14, 11.96], [1.46, 9.11, 12.06], [4.28, 16.8, 12.42], [2.75, 5.55, 12.58], [0.51, 6.68, 12.67], [4.2, 8.82, 12.69], [2.81, 14.09, 12.78], [0.6, 14.98, 13.3], [4.35, 12.48, 13.53], [1.55, 3.98, 13.54], [1.61, 12.45, 13.61], [0.1, 16.74, 13.62], [0.1, 8.21, 13.63], [4.28, 3.95, 13.63], [0.51, 1.45, 13.79], [2.75, 2.34, 14.36], [0.6, 9.81, 14.44], [2.81, 10.82, 14.56], [2.03, 7.6, 14.56], [2.03, 16.65, 14.74], [4.77, 7.45, 15.02], [4.77, 16.5, 15.19], [0.08, 13.28, 15.19], [3.34, 14.29, 15.32], [0.02, 4.67, 15.39], [3.25, 5.56, 15.96], [1.55, 3.07, 16.12], [2.84, 15.89, 16.12], [2.84, 7.36, 16.13], [4.35, 11.65, 16.14], [4.28, 3.03, 16.21], [1.61, 11.63, 16.22], [3.34, 9.12, 16.46], [0.08, 10.01, 16.97], [1.47, 15.28, 17.06], [3.25, 0.34, 17.09], [0.02, 1.39, 17.17], [1.47, 7.28, 17.24], [4.2, 15.07, 17.7], [2.75, 3.87, 17.77], [0.51, 4.92, 17.85], [4.2, 7.06, 17.88], [2.81, 12.34, 17.96], [0.6, 13.22, 18.48], [4.35, 10.72, 18.72], [1.55, 2.23, 18.72], [1.61, 10.7, 18.79], [0.1, 14.98, 18.81], [0.1, 6.46, 18.81], [4.28, 2.2, 18.82], [0.51, 16.78, 18.97], [2.75, 0.59, 19.55], [0.6, 8.05, 19.62], [2.81, 9.07, 19.75], [2.03, 5.85, 19.75], [2.03, 14.9, 19.92], [4.77, 5.7, 20.2], [4.77, 14.74, 20.37], [0.08, 11.52, 20.38], [3.34, 12.54, 20.5], [0.02, 2.92, 20.58], [3.25, 3.81, 21.15], [1.55, 1.31, 21.3], [2.84, 14.14, 21.31], [2.84, 5.61, 21.32], [4.35, 9.9, 21.33], [4.28, 1.28, 21.4], [1.61, 9.87, 21.4], [3.34, 7.37, 21.64], [0.05, 8.25, 22.16], [1.49, 13.55, 22.29], [3.3, 15.65, 22.27], [5.46, 16.72, 22.36], [1.44, 5.52, 22.38], [4.23, 13.19, 22.76], [2.75, 2.13, 22.95], [0.61, 3.19, 23.14], [4.15, 5.25, 23.0], [2.8, 10.6, 23.12], [0.76, 11.51, 23.77], [4.34, 8.99, 23.97], [1.51, 0.54, 24.01], [1.62, 8.99, 24.03], [0.06, 13.19, 23.94], [0.07, 4.76, 23.95], [4.3, 0.48, 24.02], [0.36, 14.99, 24.2], [2.79, 15.98, 24.81], [0.49, 6.44, 24.56], [2.88, 7.4, 24.88], [2.09, 4.54, 25.26], [2.0, 13.39, 25.44], [4.76, 4.13, 25.4], [4.61, 12.9, 25.44], [0.19, 9.52, 25.74], [3.0, 10.73, 26.01], [0.07, 0.98, 25.81], [3.12, 2.04, 26.22], [1.44, 16.51, 26.53], [2.74, 12.33, 26.68], [2.79, 3.7, 26.67], [4.38, 7.86, 26.47], [4.28, 16.39, 26.46], [1.57, 7.99, 26.56], [3.94, 4.54, 27.83], [0.27, 6.24, 26.95], [1.33, 12.27, 27.78], [3.93, 12.98, 27.9], [0.16, 14.78, 26.94], [1.38, 3.71, 27.75], [1.36, 0.06, 40.91], [4.09, 16.84, 40.9], [2.61, 16.03, 40.12], [5.35, 0.86, 40.12], [3.77, 1.87, 39.31], [1.04, 2.21, 39.31], [5.17, 0.11, 38.36], [2.44, 16.78, 38.36], [0.87, 15.9, 37.55], [3.61, 1.0, 37.55], [2.04, 1.83, 36.72], [4.78, 2.26, 36.71], [3.44, 0.14, 35.76], [0.72, 16.76, 35.76], [4.6, 15.92, 34.95], [1.86, 0.97, 34.95], [0.29, 1.83, 34.14], [3.02, 2.27, 34.11], [1.7, 0.12, 33.18], [4.44, 16.78, 33.19], [2.89, 15.92, 32.38], [0.13, 0.99, 32.36], [4.04, 1.85, 31.52], [1.26, 2.29, 31.51], [0.0, 0.12, 30.63], [2.76, 16.79, 30.66], [1.19, 15.93, 29.86], [3.88, 1.04, 29.78], [2.34, 1.69, 29.03], [5.12, 2.07, 28.93], [1.36, 4.33, 40.91], [4.09, 4.03, 40.9], [2.61, 3.22, 40.12], [5.35, 5.14, 40.12], [3.77, 6.14, 39.31], [1.04, 6.48, 39.31], [5.17, 4.38, 38.36], [2.44, 3.97, 38.36], [0.87, 3.09, 37.55], [3.61, 5.27, 37.55], [2.04, 6.1, 36.72], [4.78, 6.53, 36.71], [3.44, 4.41, 35.76], [0.72, 3.95, 35.76], [4.6, 3.11, 34.95], [1.86, 5.24, 34.95], [0.28, 6.08, 34.1], [3.03, 6.53, 34.14], [1.7, 4.4, 33.16], [4.44, 3.95, 33.15], [2.85, 3.13, 32.31], [0.11, 5.21, 32.3], [4.01, 6.07, 31.51], [1.31, 6.52, 31.55], [5.42, 4.38, 30.48], [2.68, 3.96, 30.5], [1.14, 2.99, 29.68], [3.83, 5.32, 29.71], [2.31, 6.23, 28.98], [5.05, 6.69, 29.02], [1.36, 8.6, 40.91], [4.09, 8.3, 40.9], [2.61, 7.49, 40.12], [5.35, 9.41, 40.12], [3.77, 10.41, 39.31], [1.04, 10.75, 39.31], [5.17, 8.65, 38.36], [2.44, 8.24, 38.36], [0.87, 7.36, 37.55], [3.61, 9.54, 37.55], [2.04, 10.37, 36.72], [4.78, 10.8, 36.71], [3.44, 8.68, 35.76], [0.72, 8.22, 35.76], [4.6, 7.38, 34.95], [1.86, 9.51, 34.95], [0.3, 10.37, 34.14], [3.02, 10.8, 34.11], [1.69, 8.66, 33.18], [4.44, 8.24, 33.19], [2.89, 7.37, 32.38], [0.13, 9.53, 32.37], [4.04, 10.39, 31.52], [1.27, 10.82, 31.51], [5.47, 8.66, 30.65], [2.75, 8.26, 30.66], [1.18, 7.39, 29.86], [3.88, 9.58, 29.78], [2.36, 10.26, 29.0], [5.13, 10.6, 28.94], [1.36, 12.87, 40.91], [4.09, 12.57, 40.9], [2.61, 11.76, 40.12], [5.35, 13.68, 40.12], [3.77, 14.68, 39.31], [1.04, 15.03, 39.31], [5.17, 12.92, 38.36], [2.44, 12.51, 38.36], [0.87, 11.63, 37.55], [3.61, 13.81, 37.55], [2.04, 14.64, 36.72], [4.78, 15.07, 36.71], [3.44, 12.95, 35.76], [0.72, 12.49, 35.76], [4.6, 11.65, 34.95], [1.86, 13.78, 34.95], [0.28, 14.63, 34.1], [3.03, 15.07, 34.14], [1.7, 12.94, 33.16], [4.43, 12.49, 33.16], [2.85, 11.67, 32.32], [0.12, 13.76, 32.31], [4.01, 14.62, 31.52], [1.31, 15.06, 31.55], [5.42, 12.91, 30.5], [2.67, 12.5, 30.52], [1.14, 11.53, 29.69], [3.82, 13.85, 29.73], [2.32, 14.76, 28.98], [5.06, 15.21, 29.01]], "relaxed_positions_A": [[3.95, 1.25, 7.44], [2.6, 7.65, 7.69], [0.7, 9.06, 7.09], [3.9, 10.59, 7.6], [2.86, 15.9, 7.75], [0.78, 16.94, 8.14], [4.26, 14.31, 8.39], [1.36, 6.09, 8.33], [1.61, 14.32, 8.48], [5.38, 1.45, 8.4], [5.33, 9.98, 8.36], [3.96, 6.14, 8.55], [0.59, 2.97, 7.9], [2.7, 4.42, 9.07], [0.62, 11.4, 9.15], [2.9, 12.71, 9.26], [1.98, 8.91, 9.35], [1.85, 1.68, 9.82], [4.66, 8.85, 9.6], [4.66, 1.55, 10.07], [0.11, 15.01, 9.93], [3.3, 16.39, 9.8], [5.4, 6.49, 10.15], [3.24, 7.25, 10.99], [1.55, 4.79, 10.85], [2.8, 0.76, 10.94], [2.84, 9.03, 10.97], [4.36, 13.39, 10.93], [4.23, 4.69, 10.88], [1.62, 13.36, 11.02], [3.43, 10.75, 11.04], [0.11, 11.79, 11.78], [1.58, 17.01, 11.9], [3.25, 2.13, 12.06], [5.46, 3.14, 11.96], [1.46, 9.11, 12.06], [4.28, 16.8, 12.42], [2.75, 5.55, 12.58], [0.51, 6.68, 12.67], [4.2, 8.82, 12.69], [2.81, 14.09, 12.78], [0.6, 14.98, 13.3], [4.35, 12.48, 13.53], [1.55, 3.98, 13.54], [1.61, 12.45, 13.61], [0.1, 16.74, 13.62], [0.1, 8.21, 13.63], [4.28, 3.95, 13.63], [0.51, 1.45, 13.79], [2.75, 2.34, 14.36], [0.6, 9.81, 14.44], [2.81, 10.82, 14.56], [2.03, 7.6, 14.56], [2.03, 16.65, 14.74], [4.77, 7.45, 15.02], [4.77, 16.5, 15.19], [0.08, 13.28, 15.19], [3.34, 14.29, 15.32], [0.02, 4.67, 15.39], [3.25, 5.56, 15.96], [1.55, 3.07, 16.12], [2.84, 15.89, 16.12], [2.84, 7.36, 16.13], [4.35, 11.65, 16.14], [4.28, 3.03, 16.21], [1.61, 11.63, 16.22], [3.34, 9.12, 16.46], [0.08, 10.01, 16.97], [1.47, 15.28, 17.06], [3.25, 0.34, 17.09], [0.02, 1.39, 17.17], [1.47, 7.28, 17.24], [4.2, 15.07, 17.7], [2.75, 3.87, 17.77], [0.51, 4.92, 17.85], [4.2, 7.06, 17.88], [2.81, 12.34, 17.96], [0.6, 13.22, 18.48], [4.35, 10.72, 18.72], [1.55, 2.23, 18.72], [1.61, 10.7, 18.79], [0.1, 14.98, 18.81], [0.1, 6.46, 18.81], [4.28, 2.2, 18.82], [0.51, 16.78, 18.97], [2.75, 0.59, 19.55], [0.6, 8.05, 19.62], [2.81, 9.07, 19.75], [2.03, 5.85, 19.75], [2.03, 14.9, 19.92], [4.77, 5.7, 20.2], [4.77, 14.74, 20.37], [0.08, 11.52, 20.38], [3.34, 12.54, 20.5], [0.02, 2.92, 20.58], [3.25, 3.81, 21.15], [1.55, 1.31, 21.3], [2.84, 14.14, 21.31], [2.84, 5.61, 21.32], [4.35, 9.9, 21.33], [4.28, 1.28, 21.4], [1.61, 9.87, 21.4], [3.34, 7.37, 21.64], [0.04, 8.26, 22.2], [1.46, 13.58, 22.27], [3.3, 15.65, 22.26], [5.46, 16.73, 22.39], [1.43, 5.52, 22.36], [4.2, 13.19, 22.76], [2.74, 2.12, 22.97], [0.61, 3.2, 23.12], [4.13, 5.24, 23.0], [2.79, 10.6, 23.15], [0.76, 11.52, 23.72], [4.33, 8.98, 23.98], [1.5, 0.54, 24.01], [1.6, 8.99, 24.05], [0.04, 13.19, 23.94], [0.06, 4.76, 23.94], [4.29, 0.48, 24.03], [0.32, 14.99, 24.19], [2.76, 15.99, 24.84], [0.47, 6.45, 24.53], [2.86, 7.4, 24.91], [2.1, 4.56, 25.23], [2.0, 13.42, 25.42], [4.77, 4.12, 25.39], [4.59, 12.85, 25.41], [0.16, 9.53, 25.78], [2.95, 10.71, 25.97], [0.02, 1.0, 25.85], [3.11, 2.03, 26.19], [1.41, 16.49, 26.54], [2.69, 12.32, 26.66], [2.76, 3.68, 26.65], [4.35, 7.87, 26.49], [4.25, 16.4, 26.49], [1.54, 7.98, 26.58], [3.89, 4.53, 27.79], [0.24, 6.23, 26.95], [1.27, 12.28, 27.74], [3.88, 12.96, 27.86], [0.13, 14.77, 26.93], [1.32, 3.7, 27.7], [1.35, 0.05, 40.9], [4.09, 16.83, 40.9], [2.61, 16.02, 40.11], [5.34, 0.85, 40.11], [3.76, 1.86, 39.3], [1.03, 2.2, 39.3], [5.17, 0.1, 38.35], [2.43, 16.77, 38.35], [0.87, 15.89, 37.54], [3.6, 0.99, 37.54], [2.03, 1.82, 36.71], [4.77, 2.25, 36.71], [3.44, 0.13, 35.75], [0.71, 16.75, 35.75], [4.59, 15.91, 34.94], [1.86, 0.96, 34.94], [0.29, 1.83, 34.13], [3.02, 2.25, 34.1], [1.7, 0.1, 33.17], [4.44, 16.78, 33.18], [2.89, 15.91, 32.37], [0.13, 0.97, 32.35], [4.05, 1.84, 31.51], [1.28, 2.24, 31.48], [-0.02, 0.08, 30.62], [2.74, 16.8, 30.64], [1.19, 15.9, 29.84], [3.88, 1.04, 29.77], [2.38, 1.76, 29.02], [5.14, 2.03, 28.89], [1.35, 4.32, 40.9], [4.09, 4.02, 40.9], [2.61, 3.21, 40.11], [5.34, 5.12, 40.11], [3.76, 6.13, 39.3], [1.03, 6.47, 39.3], [5.17, 4.37, 38.35], [2.43, 3.96, 38.35], [0.87, 3.08, 37.54], [3.6, 5.26, 37.54], [2.03, 6.09, 36.71], [4.77, 6.52, 36.71], [3.44, 4.4, 35.75], [0.71, 3.93, 35.75], [4.59, 3.1, 34.94], [1.86, 5.23, 34.94], [0.27, 6.08, 34.1], [3.02, 6.5, 34.13], [1.69, 4.37, 33.15], [4.42, 3.95, 33.15], [2.84, 3.12, 32.3], [0.11, 5.2, 32.3], [4.01, 6.07, 31.5], [1.31, 6.5, 31.54], [5.42, 4.35, 30.49], [2.67, 3.96, 30.5], [1.13, 2.98, 29.66], [3.83, 5.29, 29.7], [2.31, 6.21, 28.98], [5.07, 6.62, 29.02], [1.35, 8.59, 40.9], [4.09, 8.29, 40.9], [2.61, 7.48, 40.11], [5.34, 9.4, 40.11], [3.76, 10.4, 39.3], [1.03, 10.74, 39.3], [5.17, 8.64, 38.35], [2.43, 8.23, 38.35], [0.87, 7.35, 37.54], [3.6, 9.53, 37.54], [2.03, 10.36, 36.71], [4.77, 10.79, 36.71], [3.44, 8.67, 35.75], [0.71, 8.21, 35.75], [4.59, 7.37, 34.94], [1.86, 9.5, 34.94], [0.29, 10.37, 34.13], [3.02, 10.79, 34.1], [1.69, 8.64, 33.18], [4.43, 8.24, 33.18], [2.88, 7.36, 32.36], [0.13, 9.51, 32.35], [4.05, 10.39, 31.51], [1.29, 10.78, 31.49], [5.44, 8.62, 30.63], [2.73, 8.26, 30.64], [1.17, 7.37, 29.85], [3.87, 9.59, 29.77], [2.39, 10.33, 28.99], [5.14, 10.57, 28.92], [1.35, 12.86, 40.9], [4.09, 12.56, 40.9], [2.61, 11.75, 40.11], [5.34, 13.67, 40.11], [3.76, 14.67, 39.3], [1.03, 15.01, 39.3], [5.17, 12.91, 38.35], [2.43, 12.5, 38.35], [0.87, 11.62, 37.54], [3.6, 13.8, 37.54], [2.03, 14.63, 36.71], [4.77, 15.06, 36.71], [3.44, 12.94, 35.75], [0.71, 12.48, 35.75], [4.59, 11.64, 34.94], [1.86, 13.77, 34.94], [0.28, 14.62, 34.1], [3.02, 15.05, 34.13], [1.69, 12.91, 33.16], [4.42, 12.5, 33.16], [2.84, 11.66, 32.31], [0.11, 13.75, 32.31], [4.02, 14.62, 31.51], [1.31, 15.04, 31.54], [5.42, 12.89, 30.51], [2.67, 12.5, 30.52], [1.13, 11.52, 29.67], [3.84, 13.82, 29.72], [2.32, 14.74, 28.98], [5.08, 15.13, 29.01]], "largest_force_eV_per_A": 0.048}, "notes_on_the_results": {"warnings": ["The joined cell has rearranged, moving an atom of O in Bi₂MoO₆ by 1.6 Å, and another search could end elsewhere."]}, "run_times": ["structure search with the learned potential PET-MAD and D3 (264 atoms): 1,061 s on 16 vCPUs (AMD EPYC).", "r²SCAN+rVV10 potentials and edges of a bulk crystal in our DFT code (36 atoms): 11 s on 16 vCPUs (AMD EPYC).", "HSE06 band edges of a bulk crystal in our DFT code (36 atoms): 47 s on 60 vCPUs (AMD EPYC).", "r²SCAN+rVV10 relaxation of a slab in our DFT code, 5 runs (120 to 264 atoms): 112 to 2,181 s each on 16 vCPUs (AMD EPYC, Intel Xeon).", "r²SCAN+rVV10 single point of a slab in our DFT code, 2 runs (264 atoms): 247 to 455 s each on 60 vCPUs (AMD EPYC, Intel Xeon).", "r²SCAN+rVV10 single point of a slab in our DFT code, 3 runs (120 to 144 atoms): 95 to 515 s each on 16 vCPUs (Intel Xeon)."]}